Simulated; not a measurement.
{"material": "perovskite CaTiO₃ with 4 Zr for Ti in 8 formula units, with its cations in a quasi-random order, stress-free", "wanted": "its energy against competing phases", "series": ["perovskite ATiO₃ with 4 Zr for Ti in 8 formula units, with its cations in a quasi-random order, stress-free: A changes", "perovskite CaTiO₃ with n times 1 Zr for Ti, with its cations in a quasi-random order, stress-free: the share changes", "perovskite CaTiO₃ with 4 M for Ti in 8 formula units, with its cations in a quasi-random order, stress-free: M changes"], "method": "Plane-wave PAW DFT in VASP 6.6.1 (a patched build, r10), at 0 K and without spin, in a neutral periodic cell, Ca₈Ti₄Zr₄O₂₄. It has a cutoff of 600 eV, mostly the GW potentials, a correction for Pulay stress, and 8 k-points, moved a quarter of a step off Γ. Its cations' order is the one in that cell whose pair correlations are nearest to a random alloy's. The learned potential PET-MAD searched for distortions from 34 shaken starts, and PBEsol relaxed its lowest 3 minima and went on from the lowest. As the cell repeats, its added Zr atoms form an endless network of sites under 4 Å apart. Each functional relaxed the atoms and the lattice itself, and went on downhill wherever a vibration at Γ was unstable, alone or with a strain, whose stiffness was taken from the learned potential. So only distortions with this cell's period were tried. Each other phase has its own search and relaxations, in a cell and on a k-mesh of its own. HSE06's energies are for the r²SCAN+rVV10 structures, as PBEsol's on a fine k-mesh plus the hybrid's change from it on a coarse one.", "definitions": "A formula unit is that of the undoped host, CaTiO₃, with its share of any added or missing atoms. Energies have no zero-point or thermal part, and no surfaces. A cell's framework is the bonds of the cations on Ti's sites, up to 1.3 times each one's mean length. The cell counts as its phase while it keeps most of the ideal framework's bonds, gains few others, and keeps roughly its shape, so it may be tilted, distorted, or rebuilt around a dopant. Coordinations are Hoppe's effective ones. Other compounds of these elements, which weren't tried, may lie lower.", "known_errors": ["These energies have no check against measurements for such oxides.", "In four cases, finer k-meshes moved these energies by up to 1.5 meV per formula unit (6% of that difference), and HSE06's by up to 4 meV (1% of that one).", "A doped cell is one arrangement, and not an average over them. So the arrangement, and the cell's shape, can decide the sign of a change, and of a trend with the share.", "The learned potential slightly favours polar forms. Of the first 135 cells that were searched again from another seed, two ended lower, by 1 and 4 meV per formula unit. "], "a_formula_unit_could_split_into": {"perovskite CaTiO₃": 0.5, "perovskite CaZrO₃": 0.5}, "its energy over the compounds into which it could split, in meV per formula unit": {"r²SCAN+rVV10": 91.4, "PBEsol": 81.5, "LDA": 93.6, "HSE06": 84.9, "methods_agree_on_the_sign": "yes"}, "each_phase_in_r²SCAN+rVV10": {"perovskite": {"space_group": "P1", "a_b_c_A": [3.924, 3.909, 3.91], "volume_per_formula_unit_A3": 59.96, "mean_bond_A_and_coordination": {"Ca": [2.444, 6.8], "Ti": [1.952, 5.4], "Zr": [2.079, 6.0]}, "framework's_bonds": {"ideal": 48, "lost": 0, "new": 0}, "largest_shift_from_an_ideal_site_A": 0.69, "HSE06_gap_eV": 4.61}, "perovskite CaTiO₃": {"space_group": "Pnma", "a_b_c_A": [3.813, 3.813, 3.802], "volume_per_formula_unit_A3": 55.25, "mean_bond_A_and_coordination": {"Ca": [2.462, 7.7], "Ti": [1.953, 6.0]}, "framework's_bonds": {"ideal": 24, "lost": 0, "new": 0}, "largest_shift_from_an_ideal_site_A": 0.44, "HSE06_gap_eV": 3.97}, "perovskite CaZrO₃": {"space_group": "Pnma", "a_b_c_A": [4.003, 4.003, 3.995], "volume_per_formula_unit_A3": 63.97, "mean_bond_A_and_coordination": {"Ca": [2.438, 6.3], "Zr": [2.098, 6.0]}, "framework's_bonds": {"ideal": 24, "lost": 0, "new": 0}, "largest_shift_from_an_ideal_site_A": 0.65, "HSE06_gap_eV": 5.68}}, "run_times": ["a search with the learned potential PET-MAD, 3 runs (20 to 40 atoms): 64 to 247 s each on 16 vCPUs (AMD EPYC).", "PBEsol relaxation in VASP, 4 runs (40 atoms): 284 to 352 s each on 32 vCPUs (AMD EPYC).", "PBEsol forces on displaced atoms in VASP, 13 runs (40 atoms): 1,075 to 2,308 s each on 32 vCPUs (AMD EPYC, Intel Xeon).", "r²SCAN+rVV10 relaxation in VASP (40 atoms): 1,065 s on 32 vCPUs (AMD EPYC).", "PBEsol permittivity and Born charges by perturbation theory in VASP, 2 runs (40 atoms): 1,370 to 1,709 s each on 32 vCPUs (AMD EPYC, Intel Xeon).", "r²SCAN+rVV10 forces on displaced atoms in VASP, 7 runs (40 atoms): 956 to 2,125 s each on 32 vCPUs (AMD EPYC, Intel Xeon).", "r²SCAN+rVV10 relaxation under constant forces in VASP, 2 runs (40 atoms): 1,499 to 1,661 s each on 32 vCPUs (AMD EPYC).", "r²SCAN+rVV10 levels on a fine mesh in VASP (40 atoms): 870 s on 32 vCPUs (Intel Xeon).", "PBEsol relaxation under constant forces in VASP, 3 runs (40 atoms): 218 to 1,511 s each on 32 vCPUs (AMD EPYC, Intel Xeon).", "PBEsol levels on a fine mesh in VASP, 2 runs (40 atoms): 371 to 674 s each on 32 vCPUs (AMD EPYC, Intel Xeon).", "LDA relaxation in VASP (40 atoms): 308 s on 32 vCPUs (AMD EPYC).", "LDA forces on displaced atoms in VASP, 6 runs (40 atoms): 140 to 1,592 s each on 32 vCPUs (AMD EPYC, Intel Xeon).", "LDA permittivity and Born charges by perturbation theory in VASP (40 atoms): 2,390 s on 32 vCPUs (AMD EPYC).", "LDA relaxation under constant forces in VASP, 2 runs (40 atoms): 359 to 465 s each on 32 vCPUs (AMD EPYC, Intel Xeon).", "LDA levels on a fine mesh in VASP (40 atoms): 537 s on 32 vCPUs (AMD EPYC).", "HSE06 single point in VASP, 3 runs (20 to 40 atoms): 455 to 948 s each on 32 vCPUs (AMD EPYC, Intel Xeon).", "dielectric-dependent hybrid single point in VASP (40 atoms): 992 s on 32 vCPUs (Intel Xeon).", "PBEsol relaxation in VASP, 4 runs (20 atoms): 86 to 145 s each on 16 vCPUs (AMD EPYC, Intel Xeon).", "PBEsol forces on displaced atoms in VASP, 4 runs (20 atoms): 560 to 636 s each on 16 vCPUs (AMD EPYC).", "r²SCAN+rVV10 relaxation in VASP, 2 runs (20 atoms): 630 to 686 s each on 16 vCPUs (AMD EPYC).", "PBEsol permittivity and Born charges by perturbation theory in VASP, 2 runs (20 atoms): 764 to 872 s each on 16 vCPUs (AMD EPYC).", "r²SCAN+rVV10 forces on displaced atoms in VASP, 5 runs (20 atoms): 498 to 1,066 s each on 16 vCPUs (AMD EPYC, Intel Xeon).", "LDA relaxation in VASP, 2 runs (20 atoms): 141 to 154 s each on 16 vCPUs (AMD EPYC).", "LDA forces on displaced atoms in VASP, 3 runs (20 atoms): 151 to 623 s each on 16 vCPUs (AMD EPYC).", "PBEsol levels on a fine mesh in VASP, 2 runs (20 atoms): 107 to 126 s each on 16 vCPUs (AMD EPYC, Intel Xeon)."]}